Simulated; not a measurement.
{"formula": "K4RhSbCl12", "space_group": "P4/mmm", "property": "effective masses", "method": {"name": "r²SCAN+rVV10 without spin–orbit coupling or phonons, as the bare bands' conductivity masses, averaged over each edge's carriers at 300 K", "program": "The DFT code and BoltzTraP2 26.3.1", "known_error": "We have no test on the edges of a gap that may lie between d levels, whose masses depend strongly on the functional."}, "notes": ["A carrier's mass is the harmonic mean over directions.", "The distance to the next band is the least at one k-point, among the states within 0.1 eV of the edge.", "Spin–orbit coupling on its heavy atoms can change the masses markedly.", "Values are capped at 50 mₑ. A heavier mass is only rough, and the interpolation's noise can make it far too light.", "The calculated cell is nearly 2 copies of a smaller one. That folds the bands, so the next band can be the same one, brought from another wavevector."], "caution": "Some of these results are doubtful; see the notes after them.", "structure": {"cell": {"a": 6.865, "c": 9.885}, "sites": [["K", "4i", 0, 0.5, 0.2132], ["Rh", "1a", 0, 0, 0], ["Sb", "1d", 0.5, 0.5, 0.5], ["Cl", "2g", 0, 0, 0.2382], ["Cl", "2h", 0.5, 0.5, 0.2576], ["Cl", "4j", 0.2419, 0.2419, 0], ["Cl", "4k", 0.2545, 0.2545, 0.5]], "relaxed_in": "r²SCAN+rVV10", "starting_structure": "a guess, made by putting other elements into another crystal's structure, and relaxing or resizing it with learned potentials"}, "values": {"electron_mass_mₑ": 0.99, "electron_masses_by_direction_mₑ": {"in the ab plane": 0.84, "along c": 1.6}, "electron_density_of_states_mass_mₑ": 0.93, "effective_density_of_conduction_states_at_300_K_per_cm3": 2.3e+19, "distance_to_the_next_conduction_band_eV": 1.91, "hole_mass_mₑ": 2.7, "hole_masses_by_direction_mₑ": {"in the ab plane": 1.8, "along c": "over 50"}, "hole_density_of_states_mass_mₑ": 3.9, "effective_density_of_valence_states_at_300_K_per_cm3": 1.9e+20, "distance_to_the_next_valence_band_eV": 0.13}, "ground_state": {"method": "r²SCAN+rVV10", "program": "dft", "energy_above_hull_meV_per_atom": 0, "magnetic_order": "none"}, "notes_on_the_results": {"notes": ["Holes: 1.79 mₑ in the ab plane and over 3400 along c, with a harmonic mean of 2.69. Their density-of-states mass, with all bands and valleys, is 3.86 mₑ. At the edge's own wavevector, the next band lies 0.26 eV lower. Among the states within 0.1 eV of the edge, that vertical distance falls to about 0.13 eV.", "The gap of these bands, 0.23 eV, is well under HSE06's with spin–orbit coupling, 1.32, but HSE06 can overstate the gaps of such compounds, so either may be the nearer.", "The remaining notes are on the crystal's structure and ground state.", "In r²SCAN+rVV10, a gap as narrow as this crystal's is often half the real one, or less."]}, "run_times": {"this_property": ["r²SCAN+rVV10 single point with band energies, 5 runs (18 atoms, 64 k-points): from 10 s (bands at 20 k-points) to 39 s (bands at 320 k-points) on 16 vCPUs, summing to 1.9 min.", "r²SCAN+rVV10 single point with band energies (18 atoms, 64 k-points, bands at 1 k-point): 36 s on 4 vCPUs (Intel Xeon).", "BoltzTraP2, band interpolation and Boltzmann transport (18 atoms, 4 bands, 193 irreducible k-points): 2 s on 4 vCPUs (AMD EPYC).", "Together these used 33 vCPU-minutes."]}}